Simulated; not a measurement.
{"material": "Fm-3m CaS(100) on I-42m Ag₂ZnSnS₄(001)", "family": "junctions of semiconductors and insulators", "design": {"substrate": "Ag2ZnSnS4", "film": "CaS", "fit": 1}, "method": "One abrupt interface between two stoichiometric slabs in vacuum, at 0 K, with the film strained to the substrate. Indices are on the axes of each space group's standard setting. Each crystal was relaxed beforehand in r²SCAN+rVV10 in VASP. The learned potential PET-MAD ranked its faces and endings, and with D3 chose the arrangement, and but for magnetic metals and some other magnets set the film's thinning and inner displacements and each slab's far face, which DFT holds as they are. r²SCAN+rVV10 in our DFT code (PAW, 480 eV, dipole correction) relaxed up to 6 Å on each side of the interface, and the same atoms of each slab alone, for up to three pairs of endings. The values are those of the pair with the highest work of separation less the cost of its two cuts, which is the potential's less what the bare slabs gain in DFT. Band edges are those of the unstrained bulk crystals in HSE06, plus any spin–orbit shift from r²SCAN in VASP, lined up by the atoms' potentials in each slab's middle, and followed to the interface along any field there.", "check_against_measurements": {"summary": "The valence offsets were compared with published measurements on 103 pairs, whatever face was measured, and the conduction offsets on 40, many of them derived from measured gaps. They were 0.91 and 0.93 eV off (root mean square). Half of the valence offsets were within 0.38 eV, but 19 missed by over 1 eV, and the worst by 3.9 eV. Sorted afterwards, those with a face that is said to be made neutral by a partly filled plane, or with a warning of a field, did no better than predicting no change, and those with a gap of over 6 eV were about 1.2 eV off. The work and the dipole are unchecked. About a fifth of the library was added after this comparison: most of its magnets, ordered alloys and semimetals, every crystal of over 24 atoms, and those with Pr, Nd or a noble gas.", "properties": {"valence offset": {"bar": "missed, with a mean error in a change of 0.92 eV, against a bar of 0.35 and 1.76 for predicting no change", "least_change_taken_as_resolved": "0.95 eV"}, "conduction offset": {"bar": "missed, with a mean error in a change of 0.70 eV, against a bar of 0.35 and 1.42 for predicting no change", "least_change_taken_as_resolved": "0.95 eV"}}}, "warnings": ["Nothing tests how far the two crystals would react in time, or whether this interface could be grown. Other faces, endings or oxygen contents can give very different values."], "caution": "Some of these results are doubtful; see the notes after them.", "substrate": {"formula": "Ag2ZnSnS4", "space_group": "I-42m", "lattice_lengths_A": [5.451, 5.451, 12.152], "face": "(001)", "cells_in_the_ending": 1, "outer_planes_before_relaxing": "Ag, S₂ at 1.6 Å (the cut goes through a plane of Ag₂, and leaves it partly filled, with Ag)", "on_the_relaxed_bare_face": "each element's outermost atom lies at a depth of 0.0 Å for Ag, 0.4 Å for S, 1.8 Å for Zn and 1.9 Å for Sn", "hse06_gap_eV": 1.32, "r2scan_rvv10_gap_without_spin_orbit_coupling_eV": 0.64, "spin_orbit_coupling_included": true, "bare_ionisation_energy_eV": 5.62, "bare_electron_affinity_eV": 4.3}, "film": {"formula": "CaS", "space_group": "Fm-3m", "lattice_lengths_A": [5.684, 5.684, 5.684], "face": "(100)", "cells_in_the_ending": 1, "outer_planes_before_relaxing": "CaS, CaS at 2.8 Å", "on_the_relaxed_bare_face": "each element's outermost atom lies at a depth of 0.0 Å for S and 0.1 Å for Ca", "note": "The lattice lengths are the unstrained crystal's, and the bare levels the strained film's.", "hse06_gap_eV": 3.4, "r2scan_rvv10_gap_without_spin_orbit_coupling_eV": 2.75, "spin_orbit_coupling_included": false, "bare_ionisation_energy_eV": 5.28, "bare_electron_affinity_eV": 1.88}, "fit": "2 cells of CaS(100) on 1 of Ag₂ZnSnS₄(001), with [010] along [100], in 29.7 Å² and 60 atoms; the film is strained by −4.1% and −4.1% in the plane and +1.4% along its normal", "values": {"valence_offset_eV": -0.3, "conduction_offset_eV": 1.77, "work_of_separation_J_per_m2": 0.74, "shortest_distance_across_A": 2.5, "interface_dipole_eV": -0.64, "alignment": "straddling (type I), with the lower conduction edge in Ag₂ZnSnS₄ and the higher valence edge in Ag₂ZnSnS₄"}, "standard_errors": {}, "definitions": {"valence_offset_eV": "The film's valence edge less the substrate's.", "conduction_offset_eV": "The film's conduction edge less the substrate's.", "work_of_separation_J_per_m2": "The energy to part the interface into two relaxed slabs, with the film still strained.", "shortest_distance_across_A": "The shortest distance between an atom of the substrate and one of the film.", "interface_dipole_eV": "How far joining raises the film's levels against the substrate's, from where a common vacuum level puts them."}, "search": ["the learned potential PET-MAD, with D3's dispersion, relaxed 32 placings, and has a work of separation of 0.79 J/m² for this one", "Ag₂ZnSnS₄ ends, before relaxing and in one cell of its face, in Ag, S₂ at 1.6 Å (the cut goes through a plane of Ag₂, and leaves it partly filled, with Ag)", "CaS ends, before relaxing and in one cell of its face, in CaS, CaS at 2.8 Å"], "other_endings": [], "bonding": "shortest distance across 2.50 Å (S–Ag, the film's atom first); contacts within 1.17 times their covalent radii and 0.7 Å of both atoms' shortest: S–Ag 3.4 per nm² at 2.50 Å, Ca–Ag 6.7 per nm² at 3.13–3.15 Å, Ca–S 6.7 per nm² at 3.14–3.15 Å", "structure": {"cell_A": [[5.451, 0.0, 0.0], [0.0, 5.451, 0.0], [0.0, 0.0, 56.0]], "symbols": "Ag S S Zn Sn S S Ag Ag S S Zn Sn S S Ag Ag S S Zn Sn S S Ag Ag S S Zn Sn S S Ag Ca S Ca S Ca S Ca S Ca S Ca S Ca S Ca S Ca S Ca S Ca S Ca S Ca S Ca S", "substrate_atoms": 32, "positions_from_the_learned_potential_A": [[2.72, 0.0, 7.05], [1.13, 1.62, 7.46], [4.31, 3.84, 7.46], [2.72, 2.73, 8.85], [5.45, 0.0, 8.91], [4.03, 1.4, 10.3], [1.42, 4.07, 10.29], [0.0, 2.73, 11.94], [2.73, 0.0, 11.94], [4.12, 4.12, 13.58], [1.33, 1.33, 13.58], [0.0, 0.0, 14.97], [2.73, 2.73, 14.97], [1.33, 4.12, 16.37], [4.12, 1.33, 16.37], [2.73, 0.0, 18.01], [0.0, 2.73, 18.01], [1.4, 1.4, 19.65], [4.05, 4.05, 19.65], [2.73, 2.73, 21.05], [0.0, 0.0, 21.05], [4.05, 1.4, 22.45], [1.4, 4.05, 22.45], [0.0, 2.73, 24.09], [2.73, 0.0, 24.09], [4.14, 4.12, 25.72], [1.31, 1.34, 25.75], [5.44, 5.43, 27.15], [2.75, 2.74, 27.12], [1.46, 4.24, 28.54], [3.9, 1.13, 28.53], [0.46, 2.17, 29.4], [3.91, 1.47, 48.86], [3.92, 4.2, 48.95], [3.91, 4.2, 46.06], [3.91, 1.47, 46.03], [3.91, 1.47, 43.17], [3.91, 4.2, 43.17], [3.91, 4.2, 40.29], [3.91, 1.47, 40.29], [3.91, 1.47, 37.4], [3.91, 4.2, 37.4], [3.92, 4.19, 34.5], [3.9, 1.46, 34.54], [3.88, 1.44, 31.65], [3.95, 4.17, 31.67], [1.19, 4.2, 48.86], [1.19, 1.47, 48.95], [1.19, 1.47, 46.06], [1.19, 4.2, 46.03], [1.18, 4.2, 43.17], [1.18, 1.47, 43.17], [1.18, 1.47, 40.29], [1.18, 4.2, 40.29], [1.18, 4.2, 37.4], [1.18, 1.47, 37.4], [1.18, 1.48, 34.55], [1.2, 4.21, 34.54], [1.23, 4.22, 31.65], [1.17, 1.48, 31.7]], "relaxed_positions_A": [[2.72, 0.0, 7.05], [1.13, 1.62, 7.46], [4.31, 3.84, 7.46], [2.72, 2.73, 8.85], [5.45, 0.0, 8.91], [4.03, 1.4, 10.3], [1.42, 4.07, 10.29], [0.0, 2.73, 11.94], [2.73, 0.0, 11.94], [4.12, 4.12, 13.58], [1.33, 1.33, 13.58], [0.0, 0.0, 14.97], [2.73, 2.73, 14.97], [1.33, 4.12, 16.37], [4.12, 1.33, 16.37], [2.73, 0.0, 18.01], [0.0, 2.73, 18.01], [1.4, 1.4, 19.65], [4.05, 4.05, 19.65], [2.73, 2.73, 21.05], [0.0, 0.0, 21.05], [4.05, 1.4, 22.45], [1.4, 4.05, 22.45], [0.0, 2.73, 24.09], [2.73, 0.0, 24.09], [4.14, 4.12, 25.71], [1.31, 1.34, 25.74], [5.43, 5.43, 27.15], [2.75, 2.74, 27.13], [1.45, 4.24, 28.53], [3.89, 1.13, 28.53], [0.46, 2.17, 29.4], [3.92, 1.47, 48.86], [3.92, 4.2, 48.95], [3.92, 4.2, 46.06], [3.92, 1.47, 46.03], [3.92, 1.47, 43.17], [3.92, 4.2, 43.17], [3.92, 4.2, 40.29], [3.92, 1.47, 40.29], [3.92, 1.47, 37.41], [3.92, 4.2, 37.41], [3.93, 4.19, 34.51], [3.91, 1.46, 34.53], [3.89, 1.44, 31.67], [3.96, 4.16, 31.65], [1.2, 4.2, 48.86], [1.2, 1.47, 48.95], [1.2, 1.47, 46.06], [1.2, 4.2, 46.03], [1.19, 4.2, 43.17], [1.19, 1.47, 43.17], [1.19, 1.47, 40.29], [1.19, 4.2, 40.29], [1.19, 4.2, 37.41], [1.19, 1.47, 37.41], [1.18, 1.48, 34.57], [1.2, 4.2, 34.53], [1.24, 4.22, 31.67], [1.18, 1.48, 31.69]], "largest_force_eV_per_A": 0.04}, "notes_on_the_results": {"known_limit": "Our DFT code often warns that a k-mesh, which is shifted off Γ, lacks the crystal's symmetry. For 107 bulk crystals with that warning, the HSE06 gaps were within 0.1 eV of VASP's. Its effect on the slabs is untested. ", "warnings": ["Ag₂ZnSnS₄'s bare levels, and so the dipole, are those of its partly filled plane, and may be far from a real surface's. So may the line-up, where the crystals hardly bond.", "In the slab of CaS, the elements' potentials have shifted from the bulk's by amounts that differ by 0.35 eV, and their mean places its edges."]}, "run_times": ["structure search with the learned potential PET-MAD and D3 (60 atoms): 101 s on 16 vCPUs (AMD EPYC).", "r²SCAN+rVV10 potentials and edges of a bulk crystal in our DFT code, 2 runs (2 to 8 atoms): 4 to 5 s each on 16 vCPUs (AMD EPYC).", "HSE06 band edges of a bulk crystal in our DFT code, 2 runs (2 to 8 atoms): 10 to 12 s each on 16 vCPUs (AMD EPYC, Intel Xeon).", "r²SCAN+rVV10 relaxation of a slab in our DFT code, 3 runs (28 to 60 atoms): 24 to 103 s each on 16 vCPUs (AMD EPYC).", "r²SCAN+rVV10 single point of a slab in our DFT code, 3 runs (28 to 60 atoms): 9 to 46 s each on 16 vCPUs (AMD EPYC)."]}